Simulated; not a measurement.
{"property": "nucleation of a metal on a surface: a small cluster, flat against heaped", "metal": "Pd", "atoms": 2, "substrate": "bare rutile TiO₂(110)", "series": ["Pd clusters on bare rutile TiO₂(110), by the number of atoms", "Clusters of 2 atoms on bare rutile TiO₂(110), by the metal", "Clusters of 2 Pd atoms, by the substrate"], "slab": "The slab was cut from the bulk crystal, with 3 trilayers, of which the lowest is held. Its back has split water, which stands in for the crystal below. Its cell has 126 atoms. Binding on this face swings with the number of layers. The slab's highest filled level lies in its lower half, about 0.3 eV inside the upper half's gap.", "method": "Plane-wave PAW DFT, with a dipole correction, a 2×2 k-mesh and 0.03 eV of Gaussian smearing, from which the energies are extrapolated to none. r²SCAN+rVV10 (cutoff 570 eV) chose the structures. PBEsol (510 eV) and rev-vdW-DF2 (510 eV) relaxed those again wherever they give a value, with no wider search. All are on r²SCAN+rVV10's lattice. HSE06+D3(BJ) (510 eV) gives single points on r²SCAN+rVV10's structures. In the DFT code each final energy had a search for lower electronic states with collinear spins, which doesn't try every magnetic order. There is no spin–orbit, zero-point or thermal term, and no vibrations were calculated. The free atom is in each method's lowest state, which needn't be the real atom's.", "search": "The learned potentials PET-MAD-S v1.6.0 and PET-OMat-S v1.0.0 (with D3) and a third one relaxed 350 random, grown and altered starts, and any that split or came within 4.3 Å of its periodic image was dropped. r²SCAN+rVV10 at 450 eV on a 1×1 k-mesh shifted off Γ began to relax 8 of their low structures, and went on with 4, of which 2 had the full settings. A potential also chose some of the relaxations' steps, but every structure here ends on DFT's own forces (at most 0.06 eV/Å, or 0.08 in the other relaxed methods).", "definitions": "A cluster is heaped if an atom sits on top of others, or stands over 1.2 Å above one and clearly further from the slab, so an upright one counts. Any other is called flat, and can be tilted, puckered or even three-dimensional. Either may be a saddle. One under which a bond of the slab has parted counts apart, as reacted. Reactions, alloying and defects weren't searched for. But for their difference, the energies are of the lower of flat and heaped, and a positive binding is a gain.", "known_errors": "This method missed our own marks against measurements. In r²SCAN+rVV10, dimers' binding on metals had a median error of 47% (0.09 eV; always guessing the measured median gives 34%), too strong in 6 of 14, with the right sign in 10 of 11 changes over 0.1 eV. Lone atoms' binding, nearly all on metals, had a median error of 26% (0.53 eV; always guessing the measured median gives 15%), too strong in 21 of 26, with the right sign in 48 of 62 changes over 0.1 eV. Whether the flat cluster of six is the lower gave the observed wetting in 50 of 59 pairs, and wrongly said 'wets' in 9 and 'does not wet' in 0, while guessing that metals alone are wetted gets 50. No nitride, silica or passivated face was among these. A search of twice the effort from another seed, on 25 random pairs of this sort, ended over 0.1 eV lower for 8 of 129 structures and as much higher for 1 (by at most 1.2 eV, or 11% of that one's binding against free atoms). It found 6 forms that the first hadn't, and missed 3. With a denser mesh (and a metal one layer thicker) or a wider sheet, the binding per atom of 12 clusters of four against free atoms moved by at most 0.09 eV (2%). Heaped less flat moved by at most 0.11 eV (10% of its mean size), but for one case whose new search missed the lowest heap, by 2.0 eV.", "doubts": ["Bulk Pd is magnetic in r²SCAN+rVV10, which the real metal isn't."], "energies_eV": {"binding per atom, against lone adatoms": {"r²SCAN+rVV10": 0.37, "PBEsol": 0.42, "rev-vdW-DF2": 0.35, "HSE06+D3(BJ)": 0.23}, "binding of the last atom, against a lone adatom": {"r²SCAN+rVV10": 0.73, "PBEsol": 0.85, "rev-vdW-DF2": 0.7, "HSE06+D3(BJ)": 0.45}, "energy per atom over the bulk metal": {"r²SCAN+rVV10": 2.07, "PBEsol": 2.16, "rev-vdW-DF2": 2.0}, "binding per atom, against free atoms": {"r²SCAN+rVV10": 2.37, "PBEsol": 2.28, "rev-vdW-DF2": 2.02, "HSE06+D3(BJ)": 1.84}}, "agreement_on_the_sign": {"binding per atom, against lone adatoms": "all 4 methods agree"}, "forms_not_found": {"heaped": "The potentials' search gave no heaped structure, so DFT tried none."}, "structures_in_r²SCAN+rVV10": {"surface_cell_ang": [[10.97, 0.0], [3.31, 10.46]], "flat": {"shape": "a line", "raised_atoms": 0, "distances_between_neighbours_ang": [2.62], "each_atom's_nearest_in_the_slab_ang": ["O 2.24, Ti 2.35, O 2.52", "O 2.05"], "heights_over_the_clean_slab's_highest_atom_but_H_ang": [0.81, 0.89], "largest_move_of_a_slab_atom_but_H_ang": 0.36, "bader_charge_e": 0.36, "atoms'_Hirshfeld_moments_muB": [0.0, 0.0], "moment_of_the_cell_muB": 0.0, "highest_filled_and_lowest_empty_level_on_the_mesh_from_the_vacuum_eV": [-5.29, -4.48], "binding_within_the_cluster_lifted_off_and_frozen_eV": 1.45, "binding_of_that_frozen_cluster_to_the_slab_eV": 3.28, "distance_to_its_periodic_image_ang": 8.6, "atoms_from_its_middle_ang": ["Pd 0.05 -1.31 -0.04", "Pd -0.05 1.31 0.04"], "nearest_slab_atoms_ang": ["O -0.49 1.07 -1.95", "O 0.85 -3.23 -0.86", "Ti -0.96 -0.88 -2.11", "O -0.46 3.54 -0.84", "O 1.09 -0.88 -2.30", "Ti 1.48 0.94 -2.28", "O -1.49 -2.73 -2.10", "Ti -1.73 2.74 -1.96", "O -2.86 1.84 -0.85", "Ti 2.19 -2.51 -1.97", "O 1.94 2.85 -1.97", "O 3.31 -1.62 -0.86"]}}, "states_in_HSE06+D3(BJ)": {"flat": {"moment_of_the_cell_muB": 0.0, "highest_filled_and_lowest_empty_level_on_the_mesh_from_the_vacuum_eV": [-5.77, -4.09]}, "clean slab": {"band_edges_from_the_vacuum_on_a_2x2_mesh_through_Gamma_eV": [-8.27, -4.88]}}, "lone_adatom": {"binding_against_the_free_atom_eV": {"r²SCAN+rVV10": 2.0, "PBEsol": 1.86, "rev-vdW-DF2": 1.67, "HSE06+D3(BJ)": 1.61}, "in_r²SCAN+rVV10": {"each_atom's_nearest_in_the_slab_ang": ["O 2.21, Ti 2.38"], "heights_over_the_clean_slab's_highest_atom_but_H_ang": [0.85], "largest_move_of_a_slab_atom_but_H_ang": 0.19, "bader_charge_e": 0.28, "atoms'_Hirshfeld_moments_muB": [0.0], "moment_of_the_cell_muB": 0.0, "highest_filled_and_lowest_empty_level_on_the_mesh_from_the_vacuum_eV": [-5.93, -4.66]}}, "free_atom's_unpaired_electrons": {"r²SCAN+rVV10": 0.0, "PBEsol": 0.0, "rev-vdW-DF2": 0.0, "HSE06+D3(BJ)": 0.0}, "bulk_metal_cohesive_energy_eV": {"r²SCAN+rVV10": 4.44, "PBEsol": 4.44, "rev-vdW-DF2": 4.02}, "clean_slab_in_r²SCAN+rVV10": {"band_edges_from_the_vacuum_on_a_2x2_mesh_through_Gamma_eV": [-7.53, -5.3]}, "run_times": ["relaxations with a learned potential, and not DFT, 5 runs (127 to 128 atoms): 1 to 19 s each on one shared H100.", "search for a cluster's structures on the learned potential PET-MAD-S v1.6.0, 2 runs (127 to 128 atoms): 241 to 1,000 s each on 8 vCPUs (AMD EPYC, Intel Xeon).", "search for a cluster's structures on the learned potential PET-OMat-S v1.0.0, 2 runs (127 to 128 atoms): 181 to 738 s each on 8 vCPUs (AMD EPYC, Intel Xeon).", "r²SCAN+rVV10 points of a first look at a cluster, in the DFT code, 7 runs (127 to 128 atoms): 13 to 32 s each on one H100.", "r²SCAN+rVV10 points of a first look at a cluster (first steps chosen on PET-MAD-S v1.6.0, corrected to them), in the DFT code, 3 runs (127 to 128 atoms): 25 to 56 s each on one H100.", "r²SCAN+rVV10 points of a first look at a cluster (first steps chosen on PET-OMat-S v1.0.0, corrected to them), in the DFT code, 5 runs (127 to 128 atoms): 22 to 41 s each on one H100.", "r²SCAN+rVV10 points that relax a cluster (first steps chosen on PET-MAD-S v1.6.0, corrected to them), in the DFT code, 3 runs (127 to 128 atoms): 15 to 71 s each on one H100.", "r²SCAN+rVV10 points that relax a cluster, in the DFT code (128 atoms): 13 s on one H100.", "r²SCAN+rVV10 points that relax a cluster (first steps chosen on PET-OMat-S v1.0.0, corrected to them), in the DFT code, 4 runs (127 to 128 atoms): 18 to 57 s each on one H100.", "r²SCAN+rVV10 points that relax a cluster, with the search for lower states, in the DFT code (128 atoms): 45 s on one H100.", "r²SCAN+rVV10 points that relax a cluster, with the search for lower states (first steps chosen on PET-OMat-S v1.0.0, corrected to them), in the DFT code, 3 runs (127 to 128 atoms): 39 to 100 s each on one H100.", "PBEsol points that relax a cluster, with the search for lower states (first steps chosen on PET-OMat-S v1.0.0, corrected to them), in the DFT code, 2 runs (127 to 128 atoms): 46 to 52 s each on one H100.", "rev-vdW-DF2 points that relax a cluster, with the search for lower states (first steps chosen on PET-OMat-S v1.0.0, corrected to them), in the DFT code, 2 runs (127 to 128 atoms): 26 to 39 s each on one H100.", "HSE06+D3(BJ) single point of a cluster on its slab, with the search for lower states, in the DFT code, 2 runs (127 to 128 atoms): 78 to 126 s each on one H100.", "r²SCAN+rVV10 single points of a cluster lifted off its slab, with the search for lower states, in the DFT code (2 atoms): 10 s on one H100.", "r²SCAN+rVV10 relaxation of a clean slab (126 atoms): 274 s on 16 vCPUs (AMD EPYC).", "test of whether clusters break a slab's bonds, on the learned potential PET-MAD-S v1.6.0 (130 atoms): 356 s on 4 vCPUs (AMD EPYC).", "test of whether clusters break a slab's bonds, on the learned potential PET-OMat-S v1.0.0 (130 atoms): 350 s on 4 vCPUs (AMD EPYC).", "drawing of a cluster's random starts, 14 runs (127 to 132 atoms): 2 to 5 s each on 4 vCPUs (AMD EPYC, Intel Xeon).", "PBEsol relaxation of a clean slab, 2 runs (126 atoms): 44 to 120 s each on 16 vCPUs (AMD EPYC).", "rev-vdW-DF2 relaxation of a clean slab, 2 runs (126 atoms): 45 to 141 s each on 16 vCPUs (AMD EPYC).", "r²SCAN+rVV10 single point of a clean slab, with the search for lower states, in the DFT code (126 atoms): 204 s on 16 vCPUs (AMD EPYC).", "r²SCAN+rVV10 states of a free atom in the DFT code (1 atoms): 141 s on 8 vCPUs (AMD EPYC).", "r²SCAN+rVV10 relaxation of a bulk metal in the DFT code (1 atoms): 12 s on 8 vCPUs (AMD EPYC).", "r²SCAN+rVV10 single point of a clean slab, for its band edges, in the DFT code (126 atoms): 11 s on one H200.", "PBEsol single point of a clean slab, with the search for lower states, in the DFT code (126 atoms): 107 s on 16 vCPUs (AMD EPYC).", "PBEsol states of a free atom in the DFT code (1 atoms): 21 s on 8 vCPUs (AMD EPYC).", "PBEsol relaxation of a bulk metal in the DFT code (1 atoms): 9 s on 8 vCPUs (AMD EPYC).", "rev-vdW-DF2 single point of a clean slab, with the search for lower states, in the DFT code (126 atoms): 108 s on 16 vCPUs (AMD EPYC).", "rev-vdW-DF2 states of a free atom in the DFT code (1 atoms): 38 s on 8 vCPUs (AMD EPYC).", "rev-vdW-DF2 relaxation of a bulk metal in the DFT code (1 atoms): 10 s on 8 vCPUs (AMD EPYC).", "HSE06+D3(BJ) single point of a clean slab, with the search for lower states, in the DFT code (126 atoms): 60 s on one H200.", "HSE06+D3(BJ) states of a free atom in the DFT code (1 atoms): 50 s on 8 vCPUs (Intel Xeon).", "HSE06+D3(BJ) single point of a clean slab, for its band edges, in the DFT code (126 atoms): 9 s on one H200."]}